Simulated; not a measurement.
{"material": "P4₂/mnm FeGa₃(101) on F-43m BP(110)", "family": "junctions of semiconductors and insulators", "design": {"substrate": "BP", "film": "FeGa3", "fit": 1}, "method": "One abrupt interface between two stoichiometric slabs in vacuum, at 0 K, with the film strained to the substrate. Indices are on the axes of each space group's standard setting. Each crystal was relaxed beforehand in r²SCAN+rVV10 in VASP. The learned potential PET-MAD ranked its faces and endings, and with D3 chose the arrangement, and but for magnetic metals and some other magnets set the film's thinning and inner displacements and each slab's far face, which DFT holds as they are. r²SCAN+rVV10 in our DFT code (PAW, 480 eV, dipole correction) relaxed up to 6 Å on each side of the interface, and the same atoms of each slab alone, for up to three pairs of endings. The values are those of the pair with the highest work of separation less the cost of its two cuts, which is the potential's less what the bare slabs gain in DFT. Band edges are those of the unstrained bulk crystals in HSE06, plus any spin–orbit shift from r²SCAN in VASP, lined up by the atoms' potentials in each slab's middle, and followed to the interface along any field there.", "check_against_measurements": {"summary": "The valence offsets were compared with published measurements on 103 pairs, whatever face was measured, and the conduction offsets on 40, many of them derived from measured gaps. They were 0.91 and 0.93 eV off (root mean square). Half of the valence offsets were within 0.38 eV, but 19 missed by over 1 eV, and the worst by 3.9 eV. Sorted afterwards, those with a face that is said to be made neutral by a partly filled plane, or with a warning of a field, did no better than predicting no change, and those with a gap of over 6 eV were about 1.2 eV off. The work and the dipole are unchecked. About a fifth of the library was added after this comparison: most of its magnets, ordered alloys and semimetals, every crystal of over 24 atoms, and those with Pr, Nd or a noble gas.", "properties": {"valence offset": {"bar": "missed, with a mean error in a change of 0.92 eV, against a bar of 0.35 and 1.76 for predicting no change", "least_change_taken_as_resolved": "0.95 eV"}, "conduction offset": {"bar": "missed, with a mean error in a change of 0.70 eV, against a bar of 0.35 and 1.42 for predicting no change", "least_change_taken_as_resolved": "0.95 eV"}}}, "known_limit": "Our DFT code often warns that a k-mesh, which is shifted off Γ, lacks the crystal's symmetry. For 107 bulk crystals with that warning, the HSE06 gaps were within 0.1 eV of VASP's. Its effect on the slabs is untested.", "warnings": ["Nothing tests how far the two crystals would react in time, or whether this interface could be grown. Other faces, endings or oxygen contents can give very different values."], "caution": "Some of these results are doubtful; see the notes after them.", "substrate": {"formula": "BP", "space_group": "F-43m", "lattice_lengths_A": [4.527, 4.527, 4.527], "face": "(110)", "cells_in_the_ending": 1, "outer_planes_before_relaxing": "BP, BP at 1.6 Å", "on_the_relaxed_bare_face": "each element's outermost atom lies at a depth of 0.0 Å for P and 0.5 Å for B", "hse06_gap_eV": 1.95, "r2scan_rvv10_gap_without_spin_orbit_coupling_eV": 1.38, "spin_orbit_coupling_included": false, "bare_ionisation_energy_eV": 6.09, "bare_electron_affinity_eV": 4.14}, "film": {"formula": "FeGa3", "space_group": "P4_2/mnm", "lattice_lengths_A": [6.168, 6.168, 6.461], "face": "(101)", "cells_in_the_ending": 1, "outer_planes_before_relaxing": "Ga, Ga₂ at 0.5 Å, Fe₂ at 1.5 Å, Ga₂ at 1.9 Å (the cut goes through a plane of Ga₂, and leaves it partly filled, with Ga)", "on_the_relaxed_bare_face": "each element's outermost atom lies at a depth of 0.0 Å for Ga and 1.1 Å for Fe", "note": "The lattice lengths are the unstrained crystal's, and the bare levels the strained film's.", "hse06_gap_eV": 0.92, "r2scan_rvv10_gap_without_spin_orbit_coupling_eV": 0.58, "spin_orbit_coupling_included": true, "bare_ionisation_energy_eV": 5.01, "bare_electron_affinity_eV": 4.09}, "fit": "1 cell of FeGa₃(101) on 4 of BP(110), with [010] along [1-10], in 58.0 Å² and 192 atoms; the film is strained by +3.8% and +1.4% in the plane and −1.4% along its normal", "values": {"valence_offset_eV": 0.08, "conduction_offset_eV": -0.95, "work_of_separation_J_per_m2": 2.31, "shortest_distance_across_A": 2.12, "interface_dipole_eV": -1.0, "alignment": "between types I and II, as the two valence edges are nearly level"}, "standard_errors": {"work_of_separation_J_per_m2": 0.01, "valence_offset_eV": 0.07, "conduction_offset_eV": 0.07, "interface_dipole_eV": 0.2, "shortest_distance_across_A": 0.05}, "definitions": {"valence_offset_eV": "The film's valence edge less the substrate's.", "conduction_offset_eV": "The film's conduction edge less the substrate's.", "work_of_separation_J_per_m2": "The energy to part the interface into two relaxed slabs, with the film still strained.", "shortest_distance_across_A": "The shortest distance between an atom of the substrate and one of the film.", "interface_dipole_eV": "How far joining raises the film's levels against the substrate's, from where a common vacuum level puts them.", "standard_errors": "Rough allowances for tied endings, a field in a slab, charge in r²SCAN's bands or a semimetal's gap on the k-mesh. They aren't statistical, and leave out the method's own error."}, "search": ["the learned potential PET-MAD, with D3's dispersion, relaxed 48 placings of 3 pairs of endings, and has a work of separation of 2.38 J/m² for this one", "BP ends, before relaxing and in one cell of its face, in BP, BP at 1.6 Å", "FeGa₃ ends, before relaxing and in one cell of its face, in Ga, Ga₂ at 0.5 Å, Fe₂ at 1.5 Å, Ga₂ at 1.9 Å (the cut goes through a plane of Ga₂, and leaves it partly filled, with Ga)"], "other_endings": ["in the same DFT with FeGa₃ ending in Ga, Ga₂ at 0.4 Å, Fe₂ at 0.7 Å, Ga₂ at 1.7 Å (the cut goes through a plane of Ga₂, and leaves it partly filled, with Ga), which ranks 0.01 J/m² behind: valence offset −0.07 eV, conduction offset −1.10 eV, dipole −1.41 eV and work of separation 2.34 J/m², with a bare ionisation energy of 4.75 eV for FeGa₃ and Fe–B nearest across (its joined cell's furthest atom, of Ga, moved 1.33 Å; less sure, for states deep in a bare slab's gap and a rearranged joined cell)", "in the same DFT with FeGa₃ ending in Ga, Ga at 0.5 Å, Ga at 1.0 Å, Fe₂ at 2.0 Å (the cut goes through a plane of Ga₂, and leaves it partly filled, with Ga), which ranks 0.65 J/m² behind: valence offset −0.07 eV, conduction offset −1.10 eV, dipole −1.14 eV and work of separation 1.64 J/m², with a bare ionisation energy of 5.01 eV for FeGa₃ and Ga–B nearest across (its joined cell's furthest atom, of Ga, moved 1.79 Å; less sure, for next to no gap in the joined cell, states deep in a bare slab's gap and a rearranged joined cell)", "another pair of endings ties with the first, in this ranking or in the potential's alone, so its values could have come first"], "bonding": "shortest distance across 2.12 Å (Ga–B, the film's atom first); contacts within 1.17 times their covalent radii and 0.7 Å of both atoms' shortest: Ga–B 5.2 per nm² at 2.12–2.25 Å, Fe–P 3.5 per nm² at 2.33–2.38 Å, Ga–P 3.5 per nm² at 2.41–2.42 Å", "structure": {"cell_A": [[6.402, 0.0, 0.0], [0.0, 9.054, 0.0], [0.0, 0.0, 57.6]], "symbols": "B P B P B P B P B P B P B P B P B P B P B P B P B P B P B P B P B P B P B P B P B P B P B P B P B P B P B P B P B P B P B P B P B P B P B P B P B P B P B P B P B P B P B P B P B P B P B P B P B P B P B P B P B P B P B P B P Ga Ga Ga Fe Fe Ga Ga Ga Ga Ga Ga Fe Fe Ga Ga Ga Ga Ga Ga Fe Fe Ga Ga Ga Ga Ga Ga Fe Fe Ga Ga Ga Ga Ga Ga Fe Fe Ga Ga Ga Ga Ga Ga Fe Fe Ga Ga Ga Ga Ga Ga Fe Fe Ga Ga Ga Ga Ga Ga Fe Fe Ga Ga Ga Ga Ga Ga Fe Fe Ga Ga Ga Ga Ga Ga Fe Fe Ga Ga Ga", "substrate_atoms": 112, "positions_from_the_learned_potential_A": [[1.6, 2.03, 7.49], [0.0, 1.09, 7.02], [0.0, 0.0, 8.74], [1.6, 3.43, 8.76], [1.6, 2.26, 10.37], [0.0, 1.13, 10.36], [0.0, 0.0, 11.97], [1.6, 3.4, 11.97], [1.6, 2.26, 13.57], [0.0, 1.13, 13.57], [0.0, 0.0, 15.17], [1.6, 3.4, 15.17], [1.6, 2.26, 16.77], [0.0, 1.13, 16.77], [0.0, 0.0, 18.37], [1.6, 3.4, 18.37], [1.6, 2.26, 19.97], [0.0, 1.13, 19.97], [0.0, 0.0, 21.57], [1.6, 3.4, 21.57], [1.6, 2.27, 23.19], [0.0, 1.14, 23.17], [0.0, 9.05, 24.76], [1.61, 3.39, 24.81], [1.61, 2.27, 26.46], [0.01, 1.17, 26.37], [0.03, 8.86, 27.68], [1.59, 3.42, 28.18], [1.6, 6.56, 7.49], [0.0, 5.61, 7.02], [0.0, 4.53, 8.74], [1.6, 7.95, 8.76], [1.6, 6.79, 10.37], [0.0, 5.66, 10.36], [0.0, 4.53, 11.97], [1.6, 7.92, 11.97], [1.6, 6.79, 13.57], [0.0, 5.66, 13.57], [0.0, 4.53, 15.17], [1.6, 7.92, 15.17], [1.6, 6.79, 16.77], [0.0, 5.66, 16.77], [0.0, 4.53, 18.37], [1.6, 7.92, 18.37], [1.6, 6.79, 19.97], [0.0, 5.66, 19.97], [0.0, 4.53, 21.57], [1.6, 7.92, 21.57], [1.6, 6.79, 23.18], [0.0, 5.66, 23.17], [0.01, 4.52, 24.76], [1.59, 7.91, 24.8], [1.59, 6.8, 26.44], [6.4, 5.64, 26.37], [6.34, 4.5, 27.95], [1.63, 7.97, 28.23], [4.8, 2.03, 7.49], [3.2, 1.09, 7.02], [3.2, 0.0, 8.74], [4.8, 3.43, 8.76], [4.8, 2.26, 10.37], [3.2, 1.13, 10.36], [3.2, 0.0, 11.97], [4.8, 3.4, 11.97], [4.8, 2.26, 13.57], [3.2, 1.13, 13.57], [3.2, 0.0, 15.17], [4.8, 3.4, 15.17], [4.8, 2.26, 16.77], [3.2, 1.13, 16.77], [3.2, 0.0, 18.37], [4.8, 3.4, 18.37], [4.8, 2.26, 19.97], [3.2, 1.13, 19.97], [3.2, 0.0, 21.57], [4.8, 3.4, 21.57], [4.8, 2.26, 23.16], [3.19, 1.13, 23.17], [3.19, 9.05, 24.76], [4.8, 3.4, 24.74], [4.79, 2.25, 26.31], [3.2, 1.11, 26.37], [3.28, 9.05, 27.95], [4.77, 3.36, 27.9], [4.8, 6.56, 7.49], [3.2, 5.61, 7.02], [3.2, 4.53, 8.74], [4.8, 7.95, 8.76], [4.8, 6.79, 10.37], [3.2, 5.66, 10.36], [3.2, 4.53, 11.97], [4.8, 7.92, 11.97], [4.8, 6.79, 13.57], [3.2, 5.66, 13.57], [3.2, 4.53, 15.17], [4.8, 7.92, 15.17], [4.8, 6.79, 16.77], [3.2, 5.66, 16.77], [3.2, 4.53, 18.37], [4.8, 7.92, 18.37], [4.8, 6.79, 19.97], [3.2, 5.66, 19.97], [3.2, 4.53, 21.57], [4.8, 7.92, 21.57], [4.8, 6.79, 23.16], [3.2, 5.66, 23.16], [3.2, 4.54, 24.76], [4.8, 7.92, 24.74], [4.8, 6.76, 26.3], [3.19, 5.67, 26.36], [3.2, 4.49, 27.85], [4.82, 7.87, 27.92], [0.07, 4.9, 50.58], [0.85, 7.61, 50.33], [2.22, 3.3, 50.41], [4.12, 2.35, 49.25], [5.39, 6.73, 49.3], [4.13, 4.75, 49.09], [5.28, 0.23, 49.16], [6.35, 2.88, 48.68], [3.18, 7.51, 48.93], [2.24, 1.11, 48.42], [0.98, 5.7, 48.11], [2.13, 3.64, 47.95], [1.01, 8.17, 48.01], [5.34, 7.07, 46.97], [4.12, 2.5, 46.92], [6.37, 0.62, 46.53], [3.19, 5.14, 46.48], [0.93, 3.22, 46.0], [2.22, 7.77, 46.04], [4.19, 6.61, 44.96], [5.36, 2.08, 44.96], [4.19, 0.02, 44.64], [5.37, 4.55, 44.64], [6.38, 7.29, 44.28], [3.18, 2.77, 44.28], [2.17, 5.51, 43.93], [0.98, 0.98, 43.93], [2.16, 7.98, 43.6], [0.99, 3.45, 43.6], [5.4, 2.27, 42.56], [4.15, 6.8, 42.56], [6.38, 4.93, 42.08], [3.18, 0.4, 42.08], [0.95, 7.58, 41.6], [2.2, 3.05, 41.6], [4.19, 1.87, 40.57], [5.36, 6.4, 40.57], [4.19, 4.34, 40.24], [5.37, 8.87, 40.24], [6.38, 2.55, 39.88], [3.18, 7.09, 39.88], [2.17, 0.77, 39.53], [0.98, 5.3, 39.53], [2.16, 3.24, 39.2], [0.99, 7.77, 39.2], [5.4, 6.59, 38.16], [4.15, 2.06, 38.17], [6.38, 0.19, 37.68], [3.18, 4.71, 37.68], [0.95, 2.84, 37.21], [2.2, 7.37, 37.21], [4.19, 6.19, 36.17], [5.36, 1.66, 36.17], [4.19, 8.65, 35.85], [5.37, 4.13, 35.84], [6.38, 6.87, 35.49], [3.18, 2.35, 35.49], [2.17, 5.09, 35.13], [0.98, 0.56, 35.13], [2.16, 7.56, 34.8], [0.99, 3.03, 34.81], [5.42, 1.84, 33.72], [4.17, 6.38, 33.78], [6.28, 4.5, 33.35], [3.19, 0.06, 33.36], [0.98, 7.1, 32.83], [2.13, 2.61, 32.8], [4.19, 1.42, 31.72], [5.41, 6.01, 31.77], [4.15, 3.88, 31.45], [5.69, 8.52, 31.23], [6.29, 2.12, 30.84], [3.4, 7.24, 31.34], [2.02, 0.43, 30.66], [0.86, 4.78, 30.91], [2.06, 2.83, 30.42], [1.26, 7.24, 30.4], [5.71, 6.1, 29.31], [3.92, 1.59, 29.31], [2.91, 5.48, 29.65]], "relaxed_positions_A": [[1.6, 2.03, 7.49], [0.0, 1.09, 7.02], [0.0, 0.0, 8.74], [1.6, 3.43, 8.76], [1.6, 2.26, 10.37], [0.0, 1.13, 10.36], [0.0, 0.0, 11.97], [1.6, 3.4, 11.97], [1.6, 2.26, 13.57], [0.0, 1.13, 13.57], [0.0, 0.0, 15.17], [1.6, 3.4, 15.17], [1.6, 2.26, 16.77], [0.0, 1.13, 16.77], [0.0, 0.0, 18.37], [1.6, 3.4, 18.37], [1.6, 2.26, 19.97], [0.0, 1.13, 19.97], [0.0, 0.0, 21.57], [1.6, 3.4, 21.57], [1.6, 2.27, 23.19], [0.0, 1.14, 23.17], [0.0, 9.05, 24.76], [1.61, 3.39, 24.82], [1.62, 2.27, 26.46], [0.01, 1.18, 26.36], [0.05, 8.86, 27.67], [1.59, 3.41, 28.17], [1.6, 6.56, 7.49], [0.0, 5.61, 7.02], [0.0, 4.53, 8.74], [1.6, 7.95, 8.76], [1.6, 6.79, 10.37], [0.0, 5.66, 10.36], [0.0, 4.53, 11.97], [1.6, 7.92, 11.97], [1.6, 6.79, 13.57], [0.0, 5.66, 13.57], [0.0, 4.53, 15.17], [1.6, 7.92, 15.17], [1.6, 6.79, 16.77], [0.0, 5.66, 16.77], [0.0, 4.53, 18.37], [1.6, 7.92, 18.37], [1.6, 6.79, 19.97], [0.0, 5.66, 19.97], [0.0, 4.53, 21.57], [1.6, 7.92, 21.57], [1.6, 6.79, 23.19], [0.0, 5.65, 23.17], [0.01, 4.52, 24.77], [1.59, 7.91, 24.81], [1.58, 6.79, 26.45], [6.39, 5.62, 26.39], [6.34, 4.49, 27.98], [1.63, 7.98, 28.24], [4.8, 2.03, 7.49], [3.2, 1.09, 7.02], [3.2, 0.0, 8.74], [4.8, 3.43, 8.76], [4.8, 2.26, 10.37], [3.2, 1.13, 10.36], [3.2, 0.0, 11.97], [4.8, 3.4, 11.97], [4.8, 2.26, 13.57], [3.2, 1.13, 13.57], [3.2, 0.0, 15.17], [4.8, 3.4, 15.17], [4.8, 2.26, 16.77], [3.2, 1.13, 16.77], [3.2, 0.0, 18.37], [4.8, 3.4, 18.37], [4.8, 2.26, 19.97], [3.2, 1.13, 19.97], [3.2, 0.0, 21.57], [4.8, 3.4, 21.57], [4.8, 2.26, 23.16], [3.2, 1.13, 23.17], [3.19, 9.04, 24.77], [4.8, 3.4, 24.75], [4.79, 2.25, 26.31], [3.21, 1.11, 26.37], [3.28, 9.05, 27.97], [4.76, 3.34, 27.92], [4.8, 6.56, 7.49], [3.2, 5.61, 7.02], [3.2, 4.53, 8.74], [4.8, 7.95, 8.76], [4.8, 6.79, 10.37], [3.2, 5.66, 10.36], [3.2, 4.53, 11.97], [4.8, 7.92, 11.97], [4.8, 6.79, 13.57], [3.2, 5.66, 13.57], [3.2, 4.53, 15.17], [4.8, 7.92, 15.17], [4.8, 6.79, 16.77], [3.2, 5.66, 16.77], [3.2, 4.53, 18.37], [4.8, 7.92, 18.37], [4.8, 6.79, 19.97], [3.2, 5.66, 19.97], [3.2, 4.53, 21.57], [4.8, 7.92, 21.57], [4.8, 6.79, 23.16], [3.2, 5.66, 23.17], [3.2, 4.53, 24.77], [4.8, 7.92, 24.75], [4.8, 6.76, 26.3], [3.19, 5.67, 26.39], [3.2, 4.48, 27.91], [4.84, 7.88, 27.92], [0.07, 4.89, 50.6], [0.85, 7.6, 50.35], [2.22, 3.29, 50.43], [4.11, 2.34, 49.27], [5.39, 6.72, 49.32], [4.13, 4.74, 49.12], [5.27, 0.22, 49.18], [6.34, 2.87, 48.7], [3.18, 7.5, 48.96], [2.24, 1.1, 48.44], [0.98, 5.69, 48.14], [2.13, 3.63, 47.97], [1.01, 8.16, 48.04], [5.34, 7.06, 46.99], [4.12, 2.49, 46.94], [6.37, 0.61, 46.55], [3.18, 5.13, 46.51], [0.93, 3.21, 46.03], [2.22, 7.76, 46.06], [4.19, 6.6, 44.99], [5.35, 2.07, 44.99], [4.18, 0.01, 44.66], [5.37, 4.54, 44.66], [6.38, 7.28, 44.3], [3.17, 2.76, 44.3], [2.17, 5.5, 43.95], [0.98, 0.97, 43.95], [2.15, 7.97, 43.62], [0.99, 3.44, 43.62], [5.4, 2.26, 42.59], [4.15, 6.78, 42.59], [6.38, 4.92, 42.11], [3.17, 0.38, 42.1], [0.95, 7.57, 41.63], [2.19, 3.04, 41.63], [4.19, 1.86, 40.59], [5.35, 6.39, 40.59], [4.18, 4.33, 40.27], [5.37, 8.86, 40.26], [6.38, 2.54, 39.91], [3.17, 7.08, 39.91], [2.17, 0.76, 39.55], [0.98, 5.29, 39.55], [2.15, 3.23, 39.23], [0.99, 7.76, 39.23], [5.4, 6.58, 38.19], [4.15, 2.05, 38.19], [6.38, 0.18, 37.71], [3.17, 4.7, 37.71], [0.95, 2.83, 37.23], [2.19, 7.36, 37.23], [4.19, 6.18, 36.19], [5.35, 1.65, 36.19], [4.18, 8.64, 35.87], [5.37, 4.12, 35.87], [6.38, 6.86, 35.51], [3.17, 2.34, 35.51], [2.17, 5.08, 35.16], [0.98, 0.55, 35.16], [2.15, 7.55, 34.83], [0.99, 3.02, 34.83], [5.42, 1.85, 33.74], [4.17, 6.39, 33.8], [6.32, 4.49, 33.34], [3.17, 0.1, 33.41], [0.98, 7.06, 32.83], [2.11, 2.6, 32.79], [4.2, 1.4, 31.75], [5.39, 5.99, 31.78], [4.19, 3.84, 31.51], [5.68, 8.51, 31.22], [6.29, 2.1, 30.86], [3.39, 7.31, 31.43], [2.02, 0.42, 30.67], [0.83, 4.76, 30.87], [2.08, 2.83, 30.42], [1.24, 7.23, 30.41], [5.67, 6.13, 29.36], [3.91, 1.58, 29.34], [2.98, 5.49, 29.76]], "largest_force_eV_per_A": 0.043}, "notes_on_the_results": {"warnings": ["Alone, the slab of FeGa₃ has states deep in its gap, as a face that isn't fully reconstructed does. Its bare levels, the dipole and the work may therefore be far from a real surface's, and so may the line-up where the crystals hardly bond.", "The joined cell has next to no gap in r²SCAN, so the offsets depend on how the states there are filled.", "The joined cell has rearranged, moving an atom of Ga in FeGa₃ by 1.5 Å, and another search could end elsewhere."]}, "run_times": ["structure search with the learned potential PET-MAD and D3 (192 atoms): 1,036 s on 16 vCPUs (AMD EPYC).", "r²SCAN+rVV10 potentials and edges of a bulk crystal in our DFT code, 2 runs (2 to 16 atoms): 6 to 7 s each on 16 vCPUs (AMD EPYC, Intel Xeon).", "HSE06 band edges of a bulk crystal in our DFT code (2 atoms): 7 s on 16 vCPUs (Intel Xeon).", "HSE06 band edges of a bulk crystal in our DFT code (16 atoms): 9 s on 60 vCPUs (AMD EPYC).", "r²SCAN+rVV10 relaxation of a slab in our DFT code, 7 runs (80 to 192 atoms): 181 to 1,013 s each on 16 vCPUs (Intel Xeon).", "r²SCAN+rVV10 single point of a slab in our DFT code, 7 runs (80 to 192 atoms): 71 to 744 s each on 16 vCPUs (Intel Xeon)."]}